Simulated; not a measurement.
{"material": "Pmmn Cu₃Al(001) on I-42m Cu₂HgGeS₄(110)", "family": "metals on semiconductors and insulators", "design": {"substrate": "Cu2HgGeS4", "film": "Cu3Al", "fit": 1}, "method": "One abrupt interface between two stoichiometric slabs in vacuum, at 0 K, with the film strained to the substrate. Indices are on the axes of each space group's standard setting. Each crystal was relaxed beforehand in r²SCAN+rVV10 in VASP. The learned potential PET-MAD ranked its faces and endings, and with D3 chose the arrangement, and but for magnetic metals and some other magnets set the film's thinning and inner displacements and each slab's far face, which DFT holds as they are. r²SCAN+rVV10 in our DFT code (PAW, 480 eV, dipole correction) relaxed up to 6 Å on each side of the interface, and the same atoms of each slab alone, for up to three pairs of endings. The values are those of the pair with the highest work of separation less the cost of its two cuts, which is the potential's less what the bare slabs gain in DFT. Band edges are those of the unstrained bulk crystals in HSE06, plus any spin–orbit shift from r²SCAN in VASP, lined up by the atoms' potentials in each slab's middle, and followed to the interface along any field there.", "check_against_measurements": {"summary": "The barriers were compared with published measurements on 249 pairs, whatever face was measured and with a pair's two barriers related by its measured gap, and were 0.45 eV off for electrons and 0.53 for holes (root mean square), with the largest misses on wide gaps. Their differences between two substrates under one metal beat predicting none, though for electrons only narrowly without the gaps of over 5 eV, but those between two metals on one substrate didn't: they were 0.44 eV off against 0.38, though 70% of those measured at 0.2 eV or more had the right sign. The works were compared with those of 62 pairs, mostly from liquid drops on ceramics or glass and then raised by 28% (the median by which the solid metals' calculated surface energies exceed their liquids' measured surface tensions), and were 0.76 J/m² too high on average, most of all on nitrides, SiC and diamond, and their differences were worse than predicting none (1.04 against 0.54 J/m²). The dipole is unchecked. Where two metals' barriers were calculated to differ by 0.65 eV or more, the measured difference was typically a third of that, so a ranking of metals is the calculation's, and may not hold in real contacts. The 25 electron barriers that were calculated at 0.6 eV or less, with 1.5 eV or more for holes, were 0.5 eV too low on average. About a fifth of the library was added after this comparison: most of its magnets, ordered alloys and semimetals, every crystal of over 24 atoms, and those with Pr, Nd or a noble gas. Eleven electron barriers with those metals, seven of them Cr's, were then 0.77 eV off, or 0.43 without Cr on BN, which was 2.2 eV too low. Three more were stopped unfinished.", "properties": {"electron barrier": {"bar": "missed, with an error in a change of substrate of 0.63 eV, against a bar of 0.40 and 1.31 for predicting no change", "least_change_taken_as_resolved": "0.65 eV"}, "hole barrier": {"bar": "missed, with an error in a change of substrate of 0.80 eV, against a bar of 0.40 and 1.71 for predicting no change", "least_change_taken_as_resolved": "0.8 eV"}}, "failed": {"a barrier's change between two metals on one substrate": "an error of 0.44 eV, against a bar of 0.40 and 0.38 for predicting no change", "work of separation": "an error in a change of 1.04 J/m², against a bar of 0.45 and 0.54 for predicting no change"}}, "known_limit": "Against measurements of liquid metals on crystals with a gap, this method's works of separation did worse than predicting no change. They are those of ideal, clean faces, and can be many times the measured ones, above all on diamond, SiC and nitrides. Our DFT code often warns that a k-mesh, which is shifted off Γ, lacks the crystal's symmetry. For 107 bulk crystals with that warning, the HSE06 gaps were within 0.1 eV of VASP's. Its effect on the slabs is untested.", "warnings": ["Spin–orbit coupling may close or invert Cu₂HgGeS₄'s gap, which these edges don't allow for, so they may be out by a few tenths of an eV.", "Nothing tests how far the two crystals would react in time, or whether this interface could be grown. Other faces, endings or oxygen contents can give very different values."], "caution": "Some of these results are doubtful; see the notes after them.", "substrate": {"formula": "Cu2HgGeS4", "space_group": "I-42m", "lattice_lengths_A": [5.491, 5.491, 10.44], "face": "(110)", "cells_in_the_ending": 1, "outer_planes_before_relaxing": "CuS, HgGeS₂ at 1.9 Å (the cut goes through a plane of Cu₂S₂, and leaves it partly filled, with CuS)", "on_the_relaxed_bare_face": "each element's outermost atom lies at a depth of 0.0 Å for S, 0.8 Å for Cu, 1.9 Å for Ge and 2.4 Å for Hg", "hse06_gap_eV": 1.08, "r2scan_rvv10_gap_without_spin_orbit_coupling_eV": 0.31, "spin_orbit_coupling_included": true, "bare_ionisation_energy_eV": 6.09, "bare_electron_affinity_eV": 5.01}, "film": {"formula": "Cu3Al", "space_group": "Pmmn", "lattice_lengths_A": [4.175, 5.096, 4.498], "face": "(001)", "cells_in_the_ending": 1, "outer_planes_before_relaxing": "CuAl, Cu₂ at 0.8 Å, Cu₂ at 2.2 Å", "on_the_relaxed_bare_face": "each element's outermost atom lies at a depth of 0.0 Å for Al and 0.1 Å for Cu", "note": "The lattice lengths are the unstrained crystal's, and the bare levels the strained film's.", "bare_work_function_eV": 4.39}, "fit": "4 cells of Cu₃Al(001) on 2 of Cu₂HgGeS₄(110), with [1-10] along [1-11], in 81.1 Å² and 192 atoms; the film is strained by −1.0% and −3.8% in the plane and +2.2% along its normal", "values": {"electron_barrier_eV": 0.57, "hole_barrier_eV": 0.52, "work_of_separation_J_per_m2": 1.42, "shortest_distance_across_A": 2.25, "interface_dipole_eV": -1.19}, "standard_errors": {"electron_barrier_eV": 0.2, "hole_barrier_eV": 0.2, "interface_dipole_eV": 0.27, "shortest_distance_across_A": 0.02}, "definitions": {"electron_barrier_eV": "The substrate's conduction edge less the Fermi level.", "hole_barrier_eV": "The Fermi level less the substrate's valence edge.", "work_of_separation_J_per_m2": "The energy to part the interface into two relaxed slabs, with the film still strained.", "shortest_distance_across_A": "The shortest distance between an atom of the substrate and one of the film.", "interface_dipole_eV": "How far joining raises the film's levels against the substrate's, from where a common vacuum level puts them.", "standard_errors": "Rough allowances for tied endings, a field in a slab, charge in r²SCAN's bands or a semimetal's gap on the k-mesh. They aren't statistical, and leave out the method's own error."}, "search": ["the learned potential PET-MAD, with D3's dispersion, relaxed 32 placings of 2 pairs of endings, and has a work of separation of 1.69 J/m² for this one", "Cu₂HgGeS₄ ends, before relaxing and in one cell of its face, in CuS, HgGeS₂ at 1.9 Å (the cut goes through a plane of Cu₂S₂, and leaves it partly filled, with CuS)", "Cu₃Al ends, before relaxing and in one cell of its face, in CuAl, Cu₂ at 0.8 Å, Cu₂ at 2.2 Å"], "other_endings": ["in the same DFT with Cu₃Al ending in Cu₂, CuAl at 0.8 Å, CuAl at 2.3 Å, which ranks 0.01 J/m² behind: electron barrier 0.54 eV, hole barrier 0.54 eV, dipole −0.83 eV and work of separation 1.42 J/m², with a bare work function of 4.72 eV for Cu₃Al and Cu–S nearest across (its joined cell's furthest atom, of Cu, moved 2.83 Å; less sure, for charge in r²SCAN's own bands, a rearranged joined cell and the start of a reaction or of mixing)", "another pair of endings ties with the first, in this ranking or in the potential's alone, so its values could have come first"], "bonding": "shortest distance across 2.25 Å (Cu–S, the film's atom first); contacts within 1.17 times their covalent radii and 0.7 Å of both atoms' shortest: Cu–S 4.9 per nm² at 2.25–2.62 Å, Al–S 2.5 per nm² at 2.26–2.49 Å, Cu–Cu 7.4 per nm² at 2.34–3.03 Å, Al–Cu 4.9 per nm² at 2.42–2.66 Å, Al–Hg 1.2 per nm² at 2.65 Å, Cu–Hg 3.7 per nm² at 2.69–2.93 Å", "structure": {"cell_A": [[6.506, 0.0, 0.0], [2.764, 12.462, 0.0], [0.0, 0.0, 50.4]], "symbols": "Cu S Hg Ge S S S Cu Cu S Hg Ge S S S Cu Cu S Hg Ge S S S Cu Cu S Hg Ge S S S Cu Cu S Hg Ge S S S Cu Cu S Hg Ge S S S Cu Cu S Hg Ge S S S Cu Cu S Hg Ge S S S Cu Cu S Hg Ge S S S Cu Cu S Hg Ge S S S Cu Cu S Hg Ge S S S Cu Cu S Hg Ge S S S Cu Al Cu Cu Cu Cu Cu Cu Al Al Cu Cu Cu Cu Cu Cu Al Al Cu Cu Cu Cu Cu Cu Al Al Cu Cu Cu Cu Cu Cu Al Al Cu Cu Cu Cu Cu Cu Al Al Cu Cu Cu Cu Cu Cu Al Al Cu Cu Cu Cu Cu Cu Al Al Cu Cu Cu Cu Cu Cu Al Al Cu Cu Cu Cu Cu Cu Al Al Cu Cu Cu Cu Cu Cu Al Al Cu Cu Cu Cu Cu Cu Al Al Cu Cu Cu Cu Cu Cu Al", "substrate_atoms": 96, "positions_from_the_learned_potential_A": [[3.71, 0.48, 7.78], [5.65, 0.71, 6.99], [2.74, 3.1, 9.39], [6.45, 0.01, 8.87], [2.13, 0.64, 9.17], [4.92, 4.01, 8.87], [5.41, 0.83, 10.74], [5.5, 3.14, 10.9], [1.45, 6.19, 11.02], [1.16, 3.95, 11.17], [0.0, 0.0, 12.91], [2.32, 3.12, 12.91], [4.5, 3.67, 12.91], [2.41, 0.87, 12.91], [1.18, 3.96, 14.65], [3.25, 0.0, 14.85], [5.57, 3.12, 14.85], [5.37, 0.84, 15.04], [2.32, 3.12, 16.79], [0.0, 0.0, 16.79], [2.18, 0.56, 16.79], [4.73, 3.98, 16.79], [5.37, 0.84, 18.54], [5.57, 3.12, 18.73], [3.25, 0.0, 18.73], [1.18, 3.96, 18.92], [0.0, 0.0, 20.67], [2.32, 3.12, 20.67], [4.5, 3.67, 20.67], [2.41, 0.87, 20.67], [1.18, 3.96, 22.42], [3.25, 0.0, 22.61], [5.57, 3.12, 22.61], [5.37, 0.84, 22.81], [2.32, 3.12, 24.55], [0.0, 0.0, 24.55], [2.18, 0.56, 24.55], [4.73, 3.98, 24.55], [5.34, 0.88, 26.28], [5.5, 3.16, 26.56], [1.42, 6.33, 26.59], [1.1, 4.06, 26.58], [6.18, 0.36, 28.66], [2.29, 3.11, 28.21], [4.37, 3.89, 28.43], [2.38, 0.95, 28.38], [0.93, 3.72, 30.01], [5.31, 2.45, 29.96], [1.84, 6.71, 7.78], [3.78, 6.94, 6.99], [7.37, 9.33, 9.39], [4.58, 6.24, 8.87], [6.76, 6.87, 9.17], [3.04, 10.24, 8.87], [3.54, 7.06, 10.74], [3.63, 9.37, 10.9], [6.09, 12.43, 11.02], [5.79, 10.18, 11.17], [4.63, 6.23, 12.91], [6.95, 9.35, 12.91], [2.62, 9.9, 12.91], [7.04, 7.1, 12.91], [5.82, 10.19, 14.65], [1.38, 6.23, 14.85], [3.7, 9.35, 14.85], [3.5, 7.08, 15.04], [6.95, 9.35, 16.79], [4.63, 6.23, 16.79], [6.81, 6.79, 16.79], [2.86, 10.22, 16.79], [3.5, 7.08, 18.54], [3.7, 9.35, 18.73], [7.89, 6.23, 18.73], [5.82, 10.19, 18.92], [4.63, 6.23, 20.67], [6.95, 9.35, 20.67], [2.62, 9.9, 20.67], [7.04, 7.1, 20.67], [5.82, 10.19, 22.42], [7.89, 6.23, 22.61], [3.7, 9.35, 22.61], [3.5, 7.08, 22.81], [6.95, 9.35, 24.55], [4.63, 6.23, 24.55], [6.81, 6.79, 24.55], [2.86, 10.22, 24.55], [3.62, 6.94, 26.43], [3.8, 9.16, 26.36], [3.23, 0.0, 26.51], [5.82, 10.17, 26.58], [4.24, 6.71, 29.55], [7.05, 9.36, 28.27], [2.64, 10.02, 28.11], [7.0, 7.13, 28.59], [5.96, 10.76, 29.67], [3.41, 10.7, 30.05], [8.45, 9.83, 43.41], [3.92, 11.38, 43.37], [4.22, 9.05, 42.68], [6.18, 10.6, 42.68], [2.93, 10.6, 41.17], [4.9, 12.16, 41.17], [3.22, 8.27, 40.41], [5.19, 9.83, 40.39], [8.45, 9.82, 38.92], [3.91, 11.38, 38.93], [4.21, 9.04, 38.14], [6.18, 10.61, 38.14], [2.93, 10.61, 36.7], [4.9, 12.16, 36.7], [3.22, 8.26, 35.93], [5.2, 9.82, 35.92], [8.45, 9.82, 34.47], [3.93, 11.38, 34.47], [4.21, 9.01, 33.7], [6.18, 10.61, 33.66], [2.94, 10.61, 32.33], [4.91, 12.2, 32.18], [3.19, 8.34, 31.34], [5.19, 9.76, 31.55], [3.12, 0.48, 43.41], [5.1, 2.04, 43.37], [8.16, 12.17, 42.68], [0.85, 1.25, 42.68], [4.11, 1.26, 41.17], [6.08, 2.81, 41.17], [7.17, 11.38, 40.41], [6.37, 0.48, 40.39], [3.12, 0.48, 38.92], [5.09, 2.04, 38.93], [8.15, 12.16, 38.14], [0.86, 1.26, 38.14], [4.11, 1.26, 36.7], [6.08, 2.81, 36.7], [7.16, 11.39, 35.9], [6.37, 0.48, 35.89], [3.13, 0.5, 34.43], [5.09, 2.06, 34.45], [8.13, 12.19, 33.61], [0.86, 1.25, 33.62], [4.12, 1.28, 32.1], [6.08, 2.8, 32.26], [7.24, 11.33, 31.44], [6.38, 0.45, 31.31], [7.07, 3.6, 43.41], [2.54, 5.15, 43.37], [2.84, 2.82, 42.68], [4.8, 4.37, 42.68], [1.55, 4.37, 41.17], [3.52, 5.93, 41.17], [1.84, 2.04, 40.41], [3.81, 3.6, 40.39], [7.06, 3.59, 38.92], [2.53, 5.15, 38.93], [2.82, 2.81, 38.14], [4.8, 4.38, 38.14], [1.55, 4.38, 36.7], [3.51, 5.93, 36.7], [1.83, 2.03, 35.89], [3.8, 3.6, 35.89], [7.08, 3.61, 34.43], [2.54, 5.15, 34.39], [2.81, 2.81, 33.62], [4.81, 4.42, 33.63], [1.59, 4.5, 32.11], [3.52, 6.0, 32.05], [1.85, 2.05, 31.37], [3.82, 3.62, 31.47], [4.51, 6.71, 43.41], [6.48, 8.27, 43.37], [6.78, 5.94, 42.68], [2.24, 7.49, 42.68], [5.49, 7.49, 41.17], [7.46, 9.05, 41.17], [5.79, 5.15, 40.41], [7.76, 6.71, 40.39], [4.5, 6.71, 38.92], [6.47, 8.27, 38.93], [6.77, 5.93, 38.14], [2.24, 7.49, 38.14], [5.49, 7.49, 36.7], [7.46, 9.04, 36.7], [5.79, 5.15, 35.9], [7.76, 6.7, 35.88], [4.51, 6.7, 34.45], [6.49, 8.26, 34.45], [6.79, 5.95, 33.58], [2.26, 7.47, 33.61], [5.52, 7.46, 32.14], [7.48, 8.99, 32.22], [5.81, 5.14, 31.37], [7.71, 6.86, 30.99]], "relaxed_positions_A": [[3.71, 0.48, 7.78], [5.65, 0.71, 6.99], [2.74, 3.1, 9.39], [6.45, 0.01, 8.87], [2.13, 0.64, 9.17], [4.92, 4.01, 8.87], [5.41, 0.83, 10.74], [5.5, 3.14, 10.9], [1.45, 6.19, 11.02], [1.16, 3.95, 11.17], [0.0, 0.0, 12.91], [2.32, 3.12, 12.91], [4.5, 3.67, 12.91], [2.41, 0.87, 12.91], [1.18, 3.96, 14.65], [3.25, 0.0, 14.85], [5.57, 3.12, 14.85], [5.37, 0.84, 15.04], [2.32, 3.12, 16.79], [0.0, 0.0, 16.79], [2.18, 0.56, 16.79], [4.73, 3.98, 16.79], [5.37, 0.84, 18.54], [5.57, 3.12, 18.73], [3.25, 0.0, 18.73], [1.18, 3.96, 18.92], [0.0, 0.0, 20.67], [2.32, 3.12, 20.67], [4.5, 3.67, 20.67], [2.41, 0.87, 20.67], [1.18, 3.96, 22.42], [3.25, 0.0, 22.61], [5.57, 3.12, 22.61], [5.37, 0.84, 22.81], [2.32, 3.12, 24.55], [0.0, 0.0, 24.55], [2.18, 0.56, 24.55], [4.73, 3.98, 24.55], [5.36, 0.87, 26.29], [5.52, 3.17, 26.53], [1.42, 6.34, 26.58], [1.12, 4.06, 26.59], [6.15, 0.38, 28.68], [2.33, 3.1, 28.19], [4.4, 3.89, 28.41], [2.41, 0.95, 28.35], [0.97, 3.73, 30.01], [5.36, 2.53, 30.0], [1.84, 6.71, 7.78], [3.78, 6.94, 6.99], [7.37, 9.33, 9.39], [4.58, 6.24, 8.87], [6.76, 6.87, 9.17], [3.04, 10.24, 8.87], [3.54, 7.06, 10.74], [3.63, 9.37, 10.9], [6.09, 12.43, 11.02], [5.79, 10.18, 11.17], [4.63, 6.23, 12.91], [6.95, 9.35, 12.91], [2.62, 9.9, 12.91], [7.04, 7.1, 12.91], [5.82, 10.19, 14.65], [1.38, 6.23, 14.85], [3.7, 9.35, 14.85], [3.5, 7.08, 15.04], [6.95, 9.35, 16.79], [4.63, 6.23, 16.79], [6.81, 6.79, 16.79], [2.86, 10.22, 16.79], [3.5, 7.08, 18.54], [3.7, 9.35, 18.73], [7.89, 6.23, 18.73], [5.82, 10.19, 18.92], [4.63, 6.23, 20.67], [6.95, 9.35, 20.67], [2.62, 9.9, 20.67], [7.04, 7.1, 20.67], [5.82, 10.19, 22.42], [7.89, 6.23, 22.61], [3.7, 9.35, 22.61], [3.5, 7.08, 22.81], [6.95, 9.35, 24.55], [4.63, 6.23, 24.55], [6.81, 6.79, 24.55], [2.86, 10.22, 24.55], [3.63, 6.94, 26.44], [3.81, 9.17, 26.34], [3.23, -0.0, 26.48], [5.83, 10.17, 26.59], [4.17, 6.63, 29.53], [7.07, 9.35, 28.28], [2.68, 9.96, 28.14], [6.98, 7.12, 28.59], [5.98, 10.78, 29.67], [3.4, 10.71, 30.07], [8.44, 9.82, 43.52], [3.9, 11.38, 43.48], [4.21, 9.04, 42.79], [6.17, 10.59, 42.79], [2.92, 10.6, 41.28], [4.89, 12.15, 41.28], [3.21, 8.26, 40.53], [5.18, 9.82, 40.5], [8.43, 9.82, 39.04], [3.9, 11.37, 39.04], [4.19, 9.03, 38.26], [6.17, 10.6, 38.26], [2.92, 10.6, 36.81], [4.88, 12.15, 36.81], [3.21, 8.25, 36.02], [5.18, 9.81, 35.99], [8.45, 9.83, 34.55], [3.92, 11.38, 34.54], [4.2, 9.0, 33.72], [6.17, 10.62, 33.71], [2.96, 10.62, 32.36], [4.89, 12.21, 32.22], [3.19, 8.35, 31.36], [5.22, 9.74, 31.53], [3.11, 0.47, 43.52], [5.08, 2.03, 43.48], [8.15, 12.16, 42.79], [0.84, 1.25, 42.79], [4.1, 1.25, 41.28], [6.07, 2.81, 41.28], [7.15, 11.38, 40.53], [6.36, 0.47, 40.5], [3.11, 0.47, 39.04], [5.08, 2.03, 39.04], [8.14, 12.15, 38.26], [0.84, 1.25, 38.26], [4.1, 1.25, 36.81], [6.06, 2.8, 36.81], [7.14, 11.38, 35.99], [6.35, 0.47, 35.96], [3.13, 0.49, 34.51], [5.08, 2.06, 34.52], [8.13, 12.18, 33.66], [0.85, 1.24, 33.69], [4.12, 1.29, 32.16], [6.08, 2.8, 32.34], [7.22, 11.35, 31.46], [6.37, 0.47, 31.31], [7.05, 3.59, 43.52], [2.52, 5.15, 43.48], [2.82, 2.81, 42.79], [4.78, 4.36, 42.79], [1.53, 4.37, 41.28], [3.5, 5.92, 41.28], [1.83, 2.03, 40.53], [3.8, 3.59, 40.5], [7.05, 3.59, 39.04], [2.52, 5.14, 39.04], [2.81, 2.8, 38.26], [4.79, 4.37, 38.26], [1.53, 4.37, 36.81], [3.5, 5.92, 36.81], [1.82, 2.03, 35.97], [3.79, 3.59, 35.97], [7.07, 3.61, 34.51], [2.53, 5.15, 34.44], [2.81, 2.81, 33.68], [4.8, 4.42, 33.69], [1.59, 4.52, 32.14], [3.52, 6.02, 32.1], [1.84, 2.08, 31.44], [3.83, 3.62, 31.52], [4.49, 6.7, 43.52], [6.47, 8.26, 43.48], [6.77, 5.93, 42.79], [2.22, 7.48, 42.79], [5.48, 7.48, 41.28], [7.45, 9.04, 41.28], [5.77, 5.15, 40.53], [7.74, 6.7, 40.5], [4.49, 6.7, 39.04], [6.46, 8.26, 39.04], [6.75, 5.92, 38.26], [2.22, 7.48, 38.26], [5.48, 7.48, 36.81], [7.44, 9.03, 36.81], [5.77, 5.14, 35.99], [7.74, 6.69, 35.95], [4.51, 6.72, 34.53], [6.48, 8.27, 34.52], [6.78, 5.95, 33.64], [2.26, 7.47, 33.66], [5.52, 7.47, 32.2], [7.49, 9.0, 32.29], [5.81, 5.15, 31.44], [7.66, 6.92, 30.98]], "largest_force_eV_per_A": 0.026}, "notes_on_the_results": {"warnings": ["Cu₂HgGeS₄'s bare levels, and so the dipole, are those of its partly filled plane, and may be far from a real surface's. So may the line-up, where the crystals hardly bond.", "The Fermi level has reached r²SCAN's own valence band, whose carriers hold it back, so the barriers are less sure. The edges are read just behind the relaxed atoms.", "The joined cell has rearranged, moving an atom of Cu in Cu₂HgGeS₄ by 1.4 Å, and another search could end elsewhere."]}, "run_times": ["structure search with the learned potential PET-MAD and D3 (192 atoms): 579 s on 16 vCPUs (AMD EPYC).", "r²SCAN+rVV10 potentials and edges of a bulk crystal in our DFT code (8 atoms): 6 s on 16 vCPUs (AMD EPYC).", "HSE06 band edges of a bulk crystal in our DFT code (8 atoms): 14 s on 16 vCPUs (AMD EPYC).", "r²SCAN+rVV10 relaxation of a slab in our DFT code, 5 runs (96 to 192 atoms): 181 to 1,579 s each on 16 vCPUs (Intel Xeon).", "r²SCAN+rVV10 single point of a slab in our DFT code, 2 runs (192 atoms): 536 to 559 s each on 60 vCPUs (AMD EPYC, Intel Xeon).", "r²SCAN+rVV10 single point of a slab in our DFT code, 3 runs (96 atoms): 109 to 413 s each on 16 vCPUs (AMD EPYC, Intel Xeon)."]}